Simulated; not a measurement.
{"formula": "NbAtCl3", "space_group": "Immm", "property": "Bader charges", "method": {"name": "r²SCAN+rVV10, with Bader's analysis of the density", "program": "our DFT code", "known_error": "In our tests on over 100 crystals, our DFT code's and VASP's mean charges of an element differed by 0.01 e in the median, and by about 0.3 e at most, in perchlorates, where our DFT code's match a calculation with all the electrons."}, "notes": ["Sites are numbered by element in the order of the structure's list, and are given only where an element's atoms differ by 0.05 e or more.", "A Bader charge is not an oxidation state: in a salt it's usually smaller, and in an alloy it also counts how the atoms share the space.", "Our own script averages the atoms' charges, and gives any maximum of the density on a bond between two like atoms of a non-metal or metalloid to those atoms.", "The values leave out spin–orbit coupling.", "The remaining notes are on the crystal's structure and ground state.", "Nearly all the compounds of At from which the hull is built are copies of like elements' compounds, so a missing competing phase is likelier than usual.", "Spin–orbit coupling, left out unless a result names it, is strong in At. In our r²SCAN tests it raised four astatides' formation energies by 0.2 eV per At atom, lowered KAtF₄'s by as much, and narrowed the astatides' gaps by up to 0.9 eV.", "The gap of a halide in r²SCAN+rVV10 is typically 25 to 35% too narrow, by our tests."], "structure": {"cell": {"a": 7.106, "b": 8.103, "c": 10.105}, "sites": [["Nb", "4e", 0.2242, 0, 0], ["At", "4i", 0, 0, 0.2324], ["Cl", "4j", 0.5, 0, 0.1623], ["Cl", "8n", 0.2418, 0.2864, 0]], "relaxed_in": "r²SCAN+rVV10", "starting_structure": "a guess, made by putting other elements into another crystal's structure, with its cell estimated from like compounds, by learned potentials and a fit to DFT's volumes"}, "values": {"mean_charges_e": {"Nb": 1.86, "At": -0.14, "Cl": -0.57}, "charges_of_unlike_sites_e": {"Cl1": -0.61, "Cl2": -0.55}, "mean_basin_volumes_Å3": {"Nb": 13.3, "At": 42.5, "Cl": 29.8}}, "ground_state": {"method": "r²SCAN+rVV10", "program": "our DFT code", "energy_above_hull_meV_per_atom": 26, "magnetic_order": "none"}, "notes_on_the_results": {"notes": ["The remaining notes are on the crystal's structure and ground state.", "The crystal's relaxation began in space group C2/m with 10 atoms in the primitive cell, and ended within 0.03 Å of the higher symmetry of space group Immm."]}, "run_times": {"this_property": ["Our DFT code, r²SCAN+rVV10 single point with Bader charges (10 atoms, 144 k-points): 18 s on 16 vCPUs (Intel Xeon)."]}}